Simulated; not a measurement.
{"series": "Adsorption of InMe3 on bare HfO₂", "what_changes": "its form and face", "about": "These values are gathered from the members' own records, and the series may have further members that aren't given here. A pair of members is compared in the methods that have both. The methods disagree on it if two put it in opposite orders, each by more than any stated margin, and it's otherwise too close to tell if one is within that margin. Signs are counted likewise. A percentage is null where the mean size is within the margin. Agreement between methods doesn't show that they're right.", "quantities": [{"quantity": "adsorption energy, in eV", "methods_and_checks": ["Plane-wave PAW DFT, with one adsorbate in a periodic slab's cell. A learned potential proposed the poses, r²SCAN+rVV10 relaxed the best, and the other functionals took its lowest structure, which they relaxed again on metals and left as it was elsewhere, so another form may be lower in them. Each value is for the lowest structure found in which the adsorbate stays whole, counted from the clean slab and the free adsorbate, and is negative for binding. A member that reacted in every start, or in effect in its lowest structure, is missing. Reactions weren't searched for and no barrier was calculated, so a member with no remark on a lower product may be only metastable too. Members can also differ in their cell, as each one's coverage shows, and unlike surfaces in their slab's thickness and in how fully they're ended."], "members": [{"member": "bare monoclinic HfO₂(-111)", "note": "0.8 per nm²; In bonded to the surface's O at 2.16 Å; its class is unchecked against measurements", "r²SCAN+rVV10": -1.58, "rev-vdW-DF2": -1.16, "RPBE-D3": -1.03, "HSE06-D3": -1.65, "ωB97M-V": -1.61}, {"member": "bare monoclinic HfO₂(001)", "note": "0.9 per nm²; C bonded to the surface's Hf at 2.38 Å; counted from a metastable form of the clean slab; its class is unchecked against measurements", "r²SCAN+rVV10": -1.69, "rev-vdW-DF2": -1.3, "RPBE-D3": -1.18, "HSE06-D3": -1.74, "ωB97M-V": -1.69}, {"member": "bare amorphous HfO₂", "note": "0.8 per nm²; C bonded to the surface's Hf at 2.44 Å, reaching below the outermost atoms; the search also met a lower product of a reaction, at -2.18 eV in r²SCAN+rVV10; its class is unchecked against measurements", "r²SCAN+rVV10": -1.87, "rev-vdW-DF2": -1.34, "RPBE-D3": -1.15, "HSE06-D3": -1.87, "ωB97M-V": -1.88}], "agreement": {"margin": 0.05, "all methods": {"on_each_member's_sign": {"agree": 3, "disagree": 0}, "on_each_pair's_order": {"agree": 2, "disagree": 0, "too_close_to_tell": 1}}, "rev-vdW-DF2 against r²SCAN+rVV10": {"on_each_member's_sign": {"agree": 3, "disagree": 0}, "on_each_pair's_order": {"agree": 2, "disagree": 0, "too_close_to_tell": 1}, "mean_difference": 0.447, "mean_absolute_difference_as_percent_of_the_mean_size": 26.1, "mean_absolute_difference_in_changes_between_members_as_percent_of_their_mean_size": 48.3}, "RPBE-D3 against r²SCAN+rVV10": {"on_each_member's_sign": {"agree": 3, "disagree": 0}, "on_each_pair's_order": {"agree": 2, "disagree": 0, "too_close_to_tell": 1}, "mean_difference": 0.593, "mean_absolute_difference_as_percent_of_the_mean_size": 34.6, "mean_absolute_difference_in_changes_between_members_as_percent_of_their_mean_size": 72.4}, "HSE06-D3 against r²SCAN+rVV10": {"on_each_member's_sign": {"agree": 3, "disagree": 0}, "on_each_pair's_order": {"agree": 3, "disagree": 0}, "mean_difference": -0.04, "mean_absolute_difference_as_percent_of_the_mean_size": 2.3, "mean_absolute_difference_in_changes_between_members_as_percent_of_their_mean_size": 24.1}, "ωB97M-V against r²SCAN+rVV10": {"on_each_member's_sign": {"agree": 3, "disagree": 0}, "on_each_pair's_order": {"agree": 3, "disagree": 0}, "mean_difference": -0.0133, "mean_absolute_difference_as_percent_of_the_mean_size": 0.8, "mean_absolute_difference_in_changes_between_members_as_percent_of_their_mean_size": 10.3}}}]}